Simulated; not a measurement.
{"material": "P4₂/mnm SnO₂(100) on Pbam Bi₂Al₄O₉(010)", "family": "junctions of semiconductors and insulators", "design": {"substrate": "Bi2Al4O9", "film": "SnO2", "fit": 1}, "method": "One abrupt interface between two stoichiometric slabs in vacuum, at 0 K, with the film strained to the substrate. Indices are on the axes of each space group's standard setting. Each crystal was relaxed beforehand in r²SCAN+rVV10 in VASP. The learned potential PET-MAD ranked its faces and endings, and with D3 chose the arrangement, and but for magnetic metals and some other magnets set the film's thinning and inner displacements and each slab's far face, which DFT holds as they are. r²SCAN+rVV10 in our DFT code (PAW, 480 eV, dipole correction) relaxed up to 6 Å on each side of the interface, and the same atoms of each slab alone, for up to three pairs of endings. The values are those of the pair with the highest work of separation less the cost of its two cuts, which is the potential's less what the bare slabs gain in DFT. Band edges are those of the unstrained bulk crystals in HSE06, plus any spin–orbit shift from r²SCAN in VASP, lined up by the atoms' potentials in each slab's middle, and followed to the interface along any field there.", "check_against_measurements": {"summary": "The valence offsets were compared with published measurements on 103 pairs, whatever face was measured, and the conduction offsets on 40, many of them derived from measured gaps. They were 0.91 and 0.93 eV off (root mean square). Half of the valence offsets were within 0.38 eV, but 19 missed by over 1 eV, and the worst by 3.9 eV. Sorted afterwards, those with a face that is said to be made neutral by a partly filled plane, or with a warning of a field, did no better than predicting no change, and those with a gap of over 6 eV were about 1.2 eV off. The work and the dipole are unchecked. About a fifth of the library was added after this comparison: most of its magnets, ordered alloys and semimetals, every crystal of over 24 atoms, and those with Pr, Nd or a noble gas.", "properties": {"valence offset": {"bar": "missed, with a mean error in a change of 0.92 eV, against a bar of 0.35 and 1.76 for predicting no change", "least_change_taken_as_resolved": "0.95 eV"}, "conduction offset": {"bar": "missed, with a mean error in a change of 0.70 eV, against a bar of 0.35 and 1.42 for predicting no change", "least_change_taken_as_resolved": "0.95 eV"}}}, "warnings": ["Only those faces of Bi₂Al₄O₉ that have small cells were tried, so it may have one of lower energy.", "Nothing tests how far the two crystals would react in time, or whether this interface could be grown. Other faces, endings or oxygen contents can give very different values."], "substrate": {"formula": "Bi2Al4O9", "space_group": "Pbam", "lattice_lengths_A": [7.695, 8.102, 5.677], "face": "(010)", "cells_in_the_ending": 1, "outer_planes_before_relaxing": "Bi, O₂ at 0.3 Å, Al at 1.4 Å, O₂ at 2.1 Å", "on_the_relaxed_bare_face": "each element's outermost atom lies at a depth of 0.0 Å for Bi, 0.3 Å for O and 1.5 Å for Al", "hse06_gap_eV": 3.86, "r2scan_rvv10_gap_without_spin_orbit_coupling_eV": 3.17, "spin_orbit_coupling_included": true, "bare_ionisation_energy_eV": 6.43, "bare_electron_affinity_eV": 2.57}, "film": {"formula": "SnO2", "space_group": "P4_2/mnm", "lattice_lengths_A": [4.752, 4.752, 3.205], "face": "(100)", "cells_in_the_ending": 1, "outer_planes_before_relaxing": "O, Sn at 0.9 Å, O at 1.8 Å, O at 2.4 Å", "on_the_relaxed_bare_face": "each element's outermost atom lies at a depth of 0.0 Å for O and 1.0 Å for Sn", "note": "The lattice lengths are the unstrained crystal's, and the bare levels the strained film's.", "hse06_gap_eV": 2.85, "r2scan_rvv10_gap_without_spin_orbit_coupling_eV": 1.75, "spin_orbit_coupling_included": true, "bare_ionisation_energy_eV": 9.17, "bare_electron_affinity_eV": 6.32}, "fit": "3 cells of SnO₂(100) on 1 of Bi₂Al₄O₉(010), with [01-1] along [001], in 43.7 Å² and 147 atoms; the film is strained by +0.4% and −4.7% in the plane and +2.9% along its normal", "values": {"valence_offset_eV": -1.21, "conduction_offset_eV": -2.21, "work_of_separation_J_per_m2": 0.56, "shortest_distance_across_A": 2.22, "interface_dipole_eV": 1.54, "alignment": "staggered (type II), with the lower conduction edge in SnO₂ and the higher valence edge in Bi₂Al₄O₉"}, "standard_errors": {}, "definitions": {"valence_offset_eV": "The film's valence edge less the substrate's.", "conduction_offset_eV": "The film's conduction edge less the substrate's.", "work_of_separation_J_per_m2": "The energy to part the interface into two relaxed slabs, with the film still strained.", "shortest_distance_across_A": "The shortest distance between an atom of the substrate and one of the film.", "interface_dipole_eV": "How far joining raises the film's levels against the substrate's, from where a common vacuum level puts them."}, "search": ["the learned potential PET-MAD, with D3's dispersion, relaxed 32 placings, and has a work of separation of 0.48 J/m² for this one", "Bi₂Al₄O₉ ends, before relaxing and in one cell of its face, in Bi, O₂ at 0.3 Å, Al at 1.4 Å, O₂ at 2.1 Å", "SnO₂ ends, before relaxing and in one cell of its face, in O, Sn at 0.9 Å, O at 1.8 Å, O at 2.4 Å"], "other_endings": [], "bonding": "shortest distance across 2.22 Å (Sn–O, the film's atom first); contacts within 1.17 times their covalent radii and 0.7 Å of both atoms' shortest: Sn–O 2.3 per nm² at 2.22 Å, O–Bi 2.3 per nm² at 2.31 Å", "structure": {"cell_A": [[5.677, 0.0, 0.0], [0.0, 7.695, 0.0], [0.0, 0.0, 56.0]], "symbols": "Bi O O Al O O Al Al O O O Al Bi O O O O Bi Al O O Al Al O O O Al Bi O O O O Bi Al O O Al Al O O O Al Bi O O O O Bi Al O O Al Al O O O Al Bi O O O O Bi Al O O Al Al O O O Al O O Bi O Sn O O Sn O O Sn O O Sn O O Sn O O Sn O O Sn O O Sn O O Sn O O Sn O O Sn O O Sn O O Sn O O Sn O O Sn O O Sn O O Sn O O Sn O O Sn O O Sn O O Sn O O Sn O O Sn O O Sn O", "substrate_atoms": 75, "positions_from_the_learned_potential_A": [[5.57, 1.95, 7.14], [1.67, 2.85, 7.38], [4.44, 3.17, 8.31], [2.82, 2.62, 8.67], [2.89, 0.83, 8.96], [0.07, 0.73, 8.89], [4.26, 7.64, 9.83], [1.49, 7.62, 9.82], [2.35, 3.44, 10.14], [0.03, 6.53, 10.28], [2.86, 6.43, 10.2], [2.77, 4.88, 11.04], [0.13, 2.69, 11.02], [1.45, 0.92, 11.38], [4.27, 0.93, 11.37], [4.23, 4.78, 12.07], [1.39, 4.86, 12.16], [5.62, 6.42, 12.42], [2.87, 1.15, 12.45], [2.83, 2.78, 13.08], [0.0, 2.75, 13.21], [1.48, 3.85, 13.77], [4.2, 3.85, 13.77], [2.84, 0.0, 13.77], [0.0, 4.95, 14.32], [2.84, 4.91, 14.47], [2.84, 6.55, 15.08], [0.0, 1.28, 15.1], [1.42, 2.87, 15.44], [4.26, 2.87, 15.44], [4.26, 6.72, 16.15], [1.42, 6.72, 16.15], [0.0, 5.13, 16.48], [2.84, 2.7, 16.5], [2.84, 1.06, 17.11], [0.0, 1.1, 17.26], [4.2, 0.0, 17.82], [1.48, 0.0, 17.82], [2.84, 3.85, 17.82], [0.0, 6.59, 18.37], [2.84, 6.64, 18.52], [2.84, 4.99, 19.13], [0.0, 2.56, 19.15], [1.42, 0.97, 19.49], [4.26, 0.97, 19.49], [4.26, 4.82, 20.2], [1.42, 4.82, 20.2], [0.0, 6.41, 20.53], [2.84, 1.14, 20.55], [2.84, 2.79, 21.16], [0.0, 2.75, 21.31], [1.48, 3.85, 21.87], [4.2, 3.85, 21.87], [2.84, 0.0, 21.87], [5.66, 4.94, 22.43], [2.84, 4.9, 22.55], [2.8, 6.54, 23.17], [0.06, 1.29, 23.25], [1.46, 2.92, 23.59], [4.27, 2.83, 23.49], [4.21, 6.76, 24.23], [1.4, 6.75, 24.24], [5.55, 5.02, 24.66], [2.92, 2.79, 24.64], [2.78, 1.22, 25.45], [5.63, 1.15, 25.38], [4.15, 0.03, 25.8], [1.38, 0.0, 25.79], [3.4, 4.16, 25.64], [5.54, 6.81, 26.57], [2.76, 6.79, 26.67], [2.8, 5.02, 27.02], [3.82, 4.75, 28.53], [1.12, 4.54, 27.15], [0.08, 5.72, 28.46], [4.32, 4.29, 48.86], [0.09, 5.2, 47.84], [0.05, 3.28, 46.99], [4.73, 5.88, 46.23], [2.98, 5.17, 45.37], [1.27, 4.43, 44.47], [4.11, 4.43, 43.84], [0.13, 5.17, 42.93], [5.59, 3.38, 41.98], [4.64, 5.95, 41.44], [2.97, 5.17, 40.49], [1.3, 4.4, 39.54], [4.14, 4.4, 38.99], [0.13, 5.17, 38.04], [5.59, 3.38, 37.09], [4.64, 5.95, 36.55], [2.97, 5.17, 35.6], [1.28, 4.42, 34.67], [4.11, 4.47, 34.02], [0.17, 5.16, 33.11], [5.64, 3.3, 32.29], [4.82, 5.85, 31.45], [3.01, 5.19, 30.56], [1.29, 4.34, 29.86], [0.53, 6.85, 48.86], [1.98, 0.07, 47.84], [1.95, 5.85, 46.99], [0.94, 0.75, 46.23], [4.87, 0.03, 45.37], [3.16, 6.99, 44.47], [0.32, 6.99, 43.84], [2.02, 0.04, 42.93], [1.8, 5.95, 41.98], [0.86, 0.82, 41.44], [4.86, 0.04, 40.49], [3.19, 6.96, 39.54], [0.35, 6.96, 38.99], [2.02, 0.04, 38.04], [1.8, 5.95, 37.09], [0.86, 0.82, 36.55], [4.86, 0.04, 35.6], [3.15, 7.0, 34.71], [0.31, 6.98, 34.04], [2.04, 7.69, 33.17], [1.94, 5.84, 32.26], [0.95, 0.71, 31.62], [4.77, 0.14, 30.76], [3.19, 7.07, 29.83], [2.42, 1.72, 48.86], [3.88, 2.64, 47.84], [3.84, 0.72, 46.99], [2.84, 3.31, 46.23], [1.09, 2.6, 45.37], [5.05, 1.86, 44.47], [2.21, 1.86, 43.84], [3.92, 2.6, 42.93], [3.69, 0.82, 41.98], [2.75, 3.38, 41.44], [1.08, 2.61, 40.49], [5.08, 1.83, 39.54], [2.24, 1.83, 38.99], [3.92, 2.6, 38.04], [3.69, 0.82, 37.09], [2.75, 3.38, 36.55], [1.08, 2.61, 35.6], [5.04, 1.87, 34.7], [2.18, 1.87, 34.03], [3.89, 2.63, 33.19], [3.78, 0.77, 32.36], [2.93, 3.25, 31.44], [1.06, 2.58, 30.77], [5.39, 1.66, 29.61]], "relaxed_positions_A": [[5.57, 1.95, 7.14], [1.67, 2.85, 7.38], [4.44, 3.17, 8.31], [2.82, 2.62, 8.67], [2.89, 0.83, 8.96], [0.07, 0.73, 8.89], [4.26, 7.64, 9.83], [1.49, 7.62, 9.82], [2.35, 3.44, 10.14], [0.03, 6.53, 10.28], [2.86, 6.43, 10.2], [2.77, 4.88, 11.04], [0.13, 2.69, 11.02], [1.45, 0.92, 11.38], [4.27, 0.93, 11.37], [4.23, 4.78, 12.07], [1.39, 4.86, 12.16], [5.62, 6.42, 12.42], [2.87, 1.15, 12.45], [2.83, 2.78, 13.08], [0.0, 2.75, 13.21], [1.48, 3.85, 13.77], [4.2, 3.85, 13.77], [2.84, 0.0, 13.77], [0.0, 4.95, 14.32], [2.84, 4.91, 14.47], [2.84, 6.55, 15.08], [0.0, 1.28, 15.1], [1.42, 2.87, 15.44], [4.26, 2.87, 15.44], [4.26, 6.72, 16.15], [1.42, 6.72, 16.15], [0.0, 5.13, 16.48], [2.84, 2.7, 16.5], [2.84, 1.06, 17.11], [0.0, 1.1, 17.26], [4.2, 0.0, 17.82], [1.48, 0.0, 17.82], [2.84, 3.85, 17.82], [0.0, 6.59, 18.37], [2.84, 6.64, 18.52], [2.84, 4.99, 19.13], [0.0, 2.56, 19.15], [1.42, 0.97, 19.49], [4.26, 0.97, 19.49], [4.26, 4.82, 20.2], [1.42, 4.82, 20.2], [0.0, 6.41, 20.53], [2.84, 1.14, 20.55], [2.84, 2.79, 21.16], [0.0, 2.75, 21.31], [1.48, 3.85, 21.87], [4.2, 3.85, 21.87], [2.84, 0.0, 21.87], [5.66, 4.94, 22.45], [2.84, 4.9, 22.57], [2.8, 6.54, 23.17], [0.06, 1.3, 23.24], [1.46, 2.92, 23.6], [4.27, 2.83, 23.49], [4.21, 6.76, 24.24], [1.4, 6.74, 24.25], [5.56, 5.03, 24.63], [2.92, 2.8, 24.64], [2.79, 1.22, 25.45], [5.64, 1.15, 25.38], [4.16, 0.04, 25.8], [1.39, 0.01, 25.8], [3.38, 4.16, 25.65], [5.55, 6.82, 26.6], [2.76, 6.8, 26.68], [2.8, 5.03, 27.03], [3.82, 4.78, 28.55], [1.13, 4.53, 27.21], [0.09, 5.75, 28.47], [4.31, 4.3, 48.86], [0.09, 5.21, 47.84], [0.05, 3.29, 46.99], [4.73, 5.88, 46.23], [2.98, 5.17, 45.37], [1.26, 4.44, 44.47], [4.1, 4.43, 43.84], [0.13, 5.18, 42.93], [5.58, 3.39, 41.98], [4.64, 5.95, 41.44], [2.97, 5.18, 40.49], [1.3, 4.41, 39.54], [4.13, 4.41, 38.99], [0.13, 5.18, 38.04], [5.58, 3.39, 37.09], [4.64, 5.95, 36.55], [2.97, 5.18, 35.6], [1.27, 4.43, 34.68], [4.1, 4.47, 34.03], [0.17, 5.17, 33.11], [5.65, 3.31, 32.31], [4.81, 5.86, 31.46], [3.0, 5.2, 30.57], [1.26, 4.37, 29.9], [0.53, 6.86, 48.86], [1.98, 0.08, 47.84], [1.94, 5.86, 46.99], [0.94, 0.75, 46.23], [4.87, 0.04, 45.37], [3.16, 7.0, 44.47], [0.32, 7.0, 43.84], [2.02, 0.05, 42.93], [1.8, 5.95, 41.98], [0.85, 0.82, 41.44], [4.86, 0.05, 40.49], [3.19, 6.97, 39.54], [0.35, 6.97, 38.99], [2.02, 0.05, 38.04], [1.8, 5.95, 37.09], [0.85, 0.82, 36.55], [4.86, 0.05, 35.6], [3.14, 7.01, 34.72], [0.31, 6.99, 34.05], [2.04, 7.7, 33.16], [1.94, 5.85, 32.27], [0.95, 0.72, 31.63], [4.76, 0.15, 30.75], [3.13, 7.1, 29.88], [2.42, 1.73, 48.86], [3.87, 2.65, 47.84], [3.84, 0.72, 46.99], [2.83, 3.32, 46.23], [1.08, 2.61, 45.37], [5.05, 1.87, 44.47], [2.21, 1.87, 43.84], [3.91, 2.61, 42.93], [3.69, 0.82, 41.98], [2.75, 3.39, 41.44], [1.08, 2.61, 40.49], [5.08, 1.84, 39.54], [2.24, 1.84, 38.99], [3.91, 2.61, 38.04], [3.69, 0.82, 37.09], [2.75, 3.39, 36.55], [1.08, 2.61, 35.6], [5.03, 1.88, 34.71], [2.18, 1.88, 34.04], [3.89, 2.64, 33.18], [3.79, 0.78, 32.37], [2.93, 3.26, 31.45], [1.05, 2.59, 30.78], [5.34, 1.71, 29.64]], "largest_force_eV_per_A": 0.07}, "run_times": ["structure search with the learned potential PET-MAD and D3 (147 atoms): 421 s on 16 vCPUs (AMD EPYC).", "r²SCAN+rVV10 potentials and edges of a bulk crystal in our DFT code, 2 runs (6 to 30 atoms): 6 to 7 s each on 16 vCPUs (AMD EPYC, Intel Xeon).", "HSE06 band edges of a bulk crystal in our DFT code (30 atoms): 16 s on 60 vCPUs (AMD EPYC).", "HSE06 band edges of a bulk crystal in our DFT code (6 atoms): 5 s on 16 vCPUs (AMD EPYC).", "r²SCAN+rVV10 relaxation of a slab in our DFT code, 3 runs (72 to 147 atoms): 40 to 526 s each on 16 vCPUs (AMD EPYC).", "r²SCAN+rVV10 single point of a slab in our DFT code, 3 runs (72 to 147 atoms): 55 to 183 s each on 16 vCPUs (AMD EPYC, Intel Xeon)."]}